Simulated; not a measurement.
{"title": "Ordered monolayers of R–PO(OH)₂ (R = biphenyl-4-yl) on bare Ta(110)", "method": "Plane-wave PAW DFT in VASP 6.6.1, at 0 K with no vibrations. rev-vdW-DF2 relaxed the structures, and r²SCAN+rVV10, optB88-vdW and BEEF-vdW are single points on those. The three vdW-DFs use VASP's recommended PAW datasets at 500 eV, and r²SCAN+rVV10 harder ones at 600 eV. The single points have real-space projectors, a dipole correction and on a metal a finer mesh of k-points than the relaxations. Smearing is Gaussian, of 0.15 eV on a metal and otherwise 0.03, and energies are extrapolated to none. At each density, rigid molecules with extended chains were packed from random starts, the learned potential PET-MAD-S with D3 relaxed and varied the best of those, and DFT relaxed the lowest few. The free molecule is the lowest of up to four conformers, with its chain extended. A second search on the potential began from the lowest arrangements of the heads and their protons that it had found with ethyl tails. Where a layer seemed to lie too high it had a further start, which was built from a like layer with another tail or on a like face, or came from a longer search on the potential.", "known_errors": "This kind of calculation missed our marks against measured monolayers, each of which was compared at its measured density, or else at the one with the lowest energy per molecule. For 33 layers the change of work function was off by 0.5 to 0.6 eV (69 to 87%, by the functional), mostly too negative, which is about as poor as guessing one value. Only 8 of those were measured from a clean face, and there rev-vdW-DF2 was off by 0.4 eV (56%). The tilts of 22 were off by 23° (109%), mostly too large. The thicknesses of 13 were off by 18%, and the densities of 18 by 19%, both mostly too small. The energies are unchecked. A second, harder search of 55 random layers found a packing over 0.1 eV lower for 3 of them, by up to 0.3 eV (16%). It moved their changes of work function, which depend strongly on the packing, by about 0.14 eV (12%) on average, and by up to 1.6 eV. Finer k-points moved 16 layers' energies by at most 0.02 eV (0.3% on average). The layer is a perfect crystal with at most three molecules in its cell, on a flat face. So small a cell can space the heads unevenly, which overstates a layer's crowding. A real layer has disordered chains, domains and pinholes, and may rebuild the face, as thiolates do on Cu, Ag and Au by binding adatoms. The search started from the stated form of the head, with acidic protons free to move, so another form may be lower. No barrier to forming the layer, or to its falling apart, was calculated. The energies leave out the entropy that a gas loses on binding, and any solvent, so they don't by themselves say which density forms. ", "face": {"name": "bare Ta(110)", "made": "The slab was cut from the bulk crystal, with 4 atomic layers. The lowest 2 are held at the bulk's places. It keeps the lattice constants of r²SCAN+rVV10, and was relaxed again in each layer's own cell."}, "molecule": {"formula": "C₁₂H₁₁O₃P", "smiles": "OP(=O)(O)c1ccc(cc1)c1ccccc1", "R": "biphenyl-4-yl"}, "equation": "R–PO(OH)₂ → RPO₃H* + ½ H₂", "notation": "* marks what is on the face, and a negative energy is downhill from the clean face and the gas. A tilt is from the face's normal, and the thickness runs from the clean face's highest atom to each molecule's highest, both other than H, and is averaged over the cell's molecules. The change of work function is that of the vacuum level over the face, against that under the slab.", "layers": [{"molecules_per_nm²": 5.21, "area_per_molecule_Å²": 19.2, "molecules_in_the_cell": 2, "k_points": "6×8", "energy_of_the_equation_per_molecule_eV": {"rev-vdW-DF2": -3.09, "r²SCAN+rVV10": -3.43, "optB88-vdW": -3.5, "BEEF-vdW": -2.18}, "energy_per_area_in_rev-vdW-DF2_eV_per_nm²": -16.1, "change_of_work_function_eV": {"rev-vdW-DF2": -2.77, "r²SCAN+rVV10": -3.01, "optB88-vdW": -2.74, "BEEF-vdW": -2.72}, "work_function_of_the_clean_slab_eV": {"rev-vdW-DF2": 5.02, "r²SCAN+rVV10": 5.02, "optB88-vdW": 4.99, "BEEF-vdW": 5.01}, "tilt_of_each_tail_degrees": [3, 8], "thickness_Å": 11.9, "each_molecule's_bonds_to_the_face_Å": ["O–Ta 2.12, O–Ta 2.15, O–Ta 2.17", "O–Ta 2.14"], "packings_relaxed_with_the_potential": 236, "DFT's_other_packings_above_it_eV_per_molecule": [0.11, 0.16, 0.4], "doubts": ["Some of these results are doubtful; see the notes after them."], "notes_on_the_results": {"doubts": ["A proton has passed between the cell's heads, which hold 0 and 2 acidic H, so the equation gives only their average form."]}}, {"molecules_per_nm²": 4.35, "area_per_molecule_Å²": 23.0, "molecules_in_the_cell": 2, "k_points": "4×9", "energy_of_the_equation_per_molecule_eV": {"rev-vdW-DF2": -3.54, "r²SCAN+rVV10": -3.79, "optB88-vdW": -3.94, "BEEF-vdW": -3.04}, "energy_per_area_in_rev-vdW-DF2_eV_per_nm²": -15.4, "change_of_work_function_eV": {"rev-vdW-DF2": -2.51, "r²SCAN+rVV10": -2.74, "optB88-vdW": -2.46, "BEEF-vdW": -2.41}, "work_function_of_the_clean_slab_eV": {"rev-vdW-DF2": 4.98, "r²SCAN+rVV10": 5.0, "optB88-vdW": 4.99, "BEEF-vdW": 5.0}, "tilt_of_each_tail_degrees": [5, 5], "thickness_Å": 11.8, "each_molecule's_bonds_to_the_face_Å": ["O–Ta 2.14, O–Ta 2.19, O–Ta 2.68", "O–Ta 2.15, O–Ta 2.21, O–Ta 2.45"], "packings_relaxed_with_the_potential": 234, "DFT's_other_packings_above_it_eV_per_molecule": [0.09, 0.1]}, {"molecules_per_nm²": 3.72, "area_per_molecule_Å²": 26.8, "molecules_in_the_cell": 2, "k_points": "4×8", "energy_of_the_equation_per_molecule_eV": {"rev-vdW-DF2": -3.6, "r²SCAN+rVV10": -3.89, "optB88-vdW": -3.98, "BEEF-vdW": -3.12}, "energy_per_area_in_rev-vdW-DF2_eV_per_nm²": -13.4, "change_of_work_function_eV": {"rev-vdW-DF2": -2.35, "r²SCAN+rVV10": -2.58, "optB88-vdW": -2.31, "BEEF-vdW": -2.27}, "work_function_of_the_clean_slab_eV": {"rev-vdW-DF2": 4.99, "r²SCAN+rVV10": 5.01, "optB88-vdW": 4.99, "BEEF-vdW": 5.01}, "tilt_of_each_tail_degrees": [33, 36], "thickness_Å": 10.4, "each_molecule's_bonds_to_the_face_Å": ["O–Ta 2.08, O–Ta 2.10", "O–Ta 2.13, O–Ta 2.30, O–Ta 2.35"], "packings_relaxed_with_the_potential": 234, "DFT's_other_packings_above_it_eV_per_molecule": [0.03, 0.08, 0.11, 0.15]}], "between_the_densities": {"molecules_per_nm²_with_the_lowest_energy_per_molecule": {"rev-vdW-DF2": 3.72, "r²SCAN+rVV10": 3.72, "optB88-vdW": 3.72, "BEEF-vdW": 3.72}, "one_density_is_within_0.05_eV_of_the_lowest_in_every_method": true, "energy_of_each_added_molecule_eV": {"from 3.72 to 4.35 per nm²": {"rev-vdW-DF2": -3.2, "r²SCAN+rVV10": -3.2, "optB88-vdW": -3.6, "BEEF-vdW": -2.5}, "from 4.35 to 5.21 per nm²": {"rev-vdW-DF2": -0.8, "r²SCAN+rVV10": -1.6, "optB88-vdW": -1.3, "BEEF-vdW": 2.1}}, "note": "An added molecule's energy is a small difference between two layers, which magnifies their errors several times."}, "structure_of_one_layer": {"molecules_per_nm²": 4.35, "cell_Å": [[5.705, 8.068, 0.0], [-3.803, 2.689, 0.0], [0.0, 0.0, 36.0]], "atoms_Å": ["Ta 0.95 1.34 1.00 held", "Ta 1.90 2.69 3.33 held", "Ta 2.87 4.05 5.64", "Ta 3.81 5.38 8.09", "Ta 0.00 4.03 1.00 held", "Ta 0.95 5.38 3.33 held", "Ta 1.90 6.73 5.65", "Ta 2.85 8.05 8.12", "Ta 2.85 4.03 1.00 held", "Ta 3.80 5.38 3.33 held", "Ta 4.75 6.72 5.64", "Ta -0.01 -0.03 7.97", "Ta 1.90 6.72 1.00 held", "Ta 2.85 8.07 3.33 held", "Ta -1.91 1.33 5.66", "Ta -0.95 2.68 7.88", "Ta 4.75 6.72 1.00 held", "Ta 0.00 0.00 3.33 held", "Ta 0.94 1.33 5.61", "Ta 1.90 2.70 7.79", "Ta -1.90 1.34 1.00 held", "Ta -0.95 2.69 3.33 held", "Ta 0.01 4.04 5.62", "Ta 0.96 5.38 8.02", "O 4.45 2.60 10.19", "P 3.49 3.66 10.76", "O 3.67 5.06 10.20", "O 2.01 3.07 10.44", "C 3.63 3.71 12.53", "C 3.71 2.53 13.29", "C 3.81 2.58 14.67", "C 3.83 3.81 15.37", "C 3.74 4.99 14.59", "C 3.65 4.95 13.20", "C 3.94 3.87 16.85", "C 3.86 5.10 17.54", "C 3.96 5.16 18.93", "C 4.14 3.99 19.67", "C 4.22 2.77 19.01", "C 4.12 2.71 17.62", "H 1.32 3.81 10.49", "H 3.70 1.55 12.79", "H 3.87 1.64 15.22", "H 3.76 5.97 15.07", "H 3.58 5.87 12.63", "H 3.69 6.04 17.00", "H 3.89 6.13 19.42", "H 4.23 4.04 20.76", "H 4.37 1.84 19.57", "H 4.21 1.73 17.15", "O 3.14 8.30 10.24", "P 4.43 8.96 10.73", "O 5.73 8.40 10.15", "O 4.46 10.55 10.30", "C 4.52 8.97 12.50", "C 3.42 8.64 13.31", "C 3.53 8.71 14.70", "C 4.73 9.12 15.33", "C 5.82 9.45 14.50", "C 5.72 9.38 13.11", "C 4.84 9.21 16.81", "C 6.05 9.57 17.44", "C 6.15 9.67 18.82", "C 5.05 9.40 19.63", "C 3.84 9.04 19.03", "C 3.73 8.95 17.65", "H 3.53 10.95 10.41", "H 2.48 8.32 12.85", "H 2.65 8.44 15.29", "H 6.77 9.78 14.92", "H 6.59 9.66 12.50", "H 6.95 9.76 16.85", "H 7.11 9.94 19.27", "H 5.12 9.48 20.72", "H 2.95 8.84 19.65", "H 2.76 8.68 17.23"]}, "run_times": ["rev-vdW-DF2 relaxation of a molecule in VASP, with the learned potential PET-MAD-S choosing the steps, 3 runs (27 atoms): 525 to 1,001 s each on 32 vCPUs (AMD EPYC).", "single points of a molecule in VASP, in rev-vdW-DF2, optB88-vdW, BEEF-vdW (27 atoms): 571 s on 32 vCPUs (AMD EPYC).", "single points of a molecule in VASP, in r²SCAN+rVV10 (27 atoms): 366 s on 32 vCPUs (AMD EPYC).", "rev-vdW-DF2 relaxation of a molecule in VASP, with the learned potential PET-MAD-S choosing the steps (2 atoms): 160 s on 8 vCPUs (AMD EPYC).", "single points of a molecule in VASP, in rev-vdW-DF2, optB88-vdW, BEEF-vdW (2 atoms): 206 s on 8 vCPUs (AMD EPYC).", "single points of a molecule in VASP, in r²SCAN+rVV10 (2 atoms): 183 s on 8 vCPUs (AMD EPYC).", "search over packings with the learned potential PET-MAD-S and D3, 19 runs (44 to 80 atoms): 200 to 1,018 s each on 32 vCPUs (AMD EPYC, Intel Xeon).", "rev-vdW-DF2 relaxation in VASP, with the learned potential PET-MAD-S choosing the steps, 14 runs (72 to 80 atoms): 900 to 4,529 s each on 32 vCPUs (AMD EPYC).", "rev-vdW-DF2 relaxation in VASP, with the learned potential PET-MAD-S choosing the steps, 10 runs (20 to 28 atoms): 721 to 2,031 s each on 16 vCPUs (AMD EPYC, Intel Xeon).", "single points in VASP, in rev-vdW-DF2, optB88-vdW, BEEF-vdW, 7 runs (72 to 80 atoms): 2,527 to 4,864 s each on 32 vCPUs (AMD EPYC, Intel Xeon).", "single points in VASP, in rev-vdW-DF2, optB88-vdW, BEEF-vdW, 7 runs (20 to 28 atoms): 1,838 to 3,820 s each on 16 vCPUs (AMD EPYC, Intel Xeon).", "single points in VASP, in r²SCAN+rVV10, 6 runs (20 to 80 atoms): 3,412 to 5,799 s each on 32 vCPUs (AMD EPYC, Intel Xeon).", "single points in VASP, in rev-vdW-DF2, with spin, 3 runs (72 to 80 atoms): 627 to 1,551 s each on 32 vCPUs (AMD EPYC, Intel Xeon)."]}